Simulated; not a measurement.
{"series": "Adsorption of O on bixbyite In₂O₃(111)", "what_changes": "how the surface is ended", "about": "These values are gathered from the members' own records, and the series may have further members that aren't given here. A pair of members is compared in the methods that have both. The methods disagree on it if two put it in opposite orders, each by more than any stated margin, and it's otherwise too close to tell if one is within that margin. Signs are counted likewise. A percentage is null where the mean size is within the margin. Agreement between methods doesn't show that they're right.", "quantities": [{"quantity": "adsorption energy, in eV", "methods_and_checks": ["Plane-wave PAW DFT, with one adsorbate in a periodic slab's cell. A learned potential proposed the poses, r²SCAN+rVV10 relaxed the best, and the other functionals took its lowest structure, which they relaxed again on metals and left as it was elsewhere, so another form may be lower in them. Each value is for the lowest structure found in which the adsorbate stays whole, counted from the clean slab and the free adsorbate, and is negative for binding. A member that reacted in every start, or in effect in its lowest structure, is missing. Reactions weren't searched for and no barrier was calculated, so a member with no remark on a lower product may be only metastable too. Members can also differ in their cell, as each one's coverage shows, and unlike surfaces in their slab's thickness and in how fully they're ended."], "members": [{"member": "bare bixbyite In₂O₃(111)", "note": "0.6 per nm²; O bonded to the surface's In at 2.06 Å, with 1 In–O bond of the slab opened; its class is unchecked against measurements", "r²SCAN+rVV10": -2.21, "rev-vdW-DF2": -2.46, "RPBE-D3": -2.05, "HSE06-D3": -2.09, "ωB97M-V": -2.16}, {"member": "fluorinated bixbyite In₂O₃(111), with 3.4 bridging F per nm²", "note": "0.6 per nm²; O bonded to the surface's In at 2.12 Å, with 1 In–O bond of the slab opened; its class is unchecked against measurements", "r²SCAN+rVV10": -2.14, "rev-vdW-DF2": -2.3, "RPBE-D3": -1.85, "HSE06-D3": -1.91, "ωB97M-V": -2.0}, {"member": "fluorinated bixbyite In₂O₃(111), with 10.1 F per nm²", "note": "0.6 per nm²; O bonded to the surface's In at 2.07 Å, with 1 In–O bond of the slab opened, reaching below the outermost atoms; its class is unchecked against measurements", "r²SCAN+rVV10": -1.77, "rev-vdW-DF2": -2.03, "RPBE-D3": -1.6, "HSE06-D3": -1.55, "ωB97M-V": -1.64}, {"member": "hydroxylated bixbyite In₂O₃(111), with 3.4 bridging OH per nm²", "note": "0.6 per nm²; O bonded to the surface's In at 2.15 Å, with 2 In–O bonds of the slab opened; its class is unchecked against measurements", "r²SCAN+rVV10": -2.19, "rev-vdW-DF2": -2.45, "RPBE-D3": -2.05, "HSE06-D3": -2.02, "ωB97M-V": -2.09}], "agreement": {"margin": 0.05, "all methods": {"on_each_member's_sign": {"agree": 4, "disagree": 0}, "on_each_pair's_order": {"agree": 4, "disagree": 0, "too_close_to_tell": 2}}, "rev-vdW-DF2 against r²SCAN+rVV10": {"on_each_member's_sign": {"agree": 4, "disagree": 0}, "on_each_pair's_order": {"agree": 4, "disagree": 0, "too_close_to_tell": 2}, "mean_difference": -0.232, "mean_absolute_difference_as_percent_of_the_mean_size": 11.2, "mean_absolute_difference_in_changes_between_members_as_percent_of_their_mean_size": 22.6}, "RPBE-D3 against r²SCAN+rVV10": {"on_each_member's_sign": {"agree": 4, "disagree": 0}, "on_each_pair's_order": {"agree": 4, "disagree": 0, "too_close_to_tell": 2}, "mean_difference": 0.19, "mean_absolute_difference_as_percent_of_the_mean_size": 9.1, "mean_absolute_difference_in_changes_between_members_as_percent_of_their_mean_size": 33.6}, "HSE06-D3 against r²SCAN+rVV10": {"on_each_member's_sign": {"agree": 4, "disagree": 0}, "on_each_pair's_order": {"agree": 4, "disagree": 0, "too_close_to_tell": 2}, "mean_difference": 0.185, "mean_absolute_difference_as_percent_of_the_mean_size": 8.9, "mean_absolute_difference_in_changes_between_members_as_percent_of_their_mean_size": 27.7}, "ωB97M-V against r²SCAN+rVV10": {"on_each_member's_sign": {"agree": 4, "disagree": 0}, "on_each_pair's_order": {"agree": 4, "disagree": 0, "too_close_to_tell": 2}, "mean_difference": 0.105, "mean_absolute_difference_as_percent_of_the_mean_size": 5.1, "mean_absolute_difference_in_changes_between_members_as_percent_of_their_mean_size": 21.9}}}]}